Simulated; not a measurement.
{"formula": "Mg2AlO2(BO3)", "space_group": "Pbam", "property": "lattice thermal conductivity", "of": {"temperature_K": 600}, "method": {"name": "the phonons' Boltzmann equation with three-phonon, four-phonon and isotope scattering, and wave-like tunnelling between branches, on forces from r²SCAN", "program": "The DFT code, phono3py 4.13 and FourPhonon 1.3, with our own scripts for the force constants", "known_error": "In our test of r²SCAN near 300 K on 44 crystals that are bonded in three dimensions, it lay typically 13% above single crystals' measured values and 50% above polycrystals', and one in ten was off by a factor of 2."}, "notes": ["The crystal is taken as perfectly ordered, and any mixing of its elements on one kind of site, as in a solid solution, would usually lower the conductivity, and greatly if their masses differ widely.", "The conductivity is a mean over directions, for the perfect lattice as it is at 0 K, whether or not that survives to this temperature.", "The force constants were fitted to the forces in 40 randomly displaced supercells, with Born charges found by perturbation theory with r²SCAN.", "The strongest bonds set the cubic forces' share, which says little of a loosely held atom.", "The carriers' medians are weighted by the heat that each mode carries, and that of the free path needn't be the product of the other two. These medians follow whichever modes still carry the heat, so more scattering can raise them.", "The carriers' speed along a direction is only its part that way, and the figures that name no direction are of the mean.", "Branches are counted from the lowest at each wavevector.", "The phonons' mesh has 117 wavevectors, and a listed mode's share of the heat is that of all its equivalent wavevectors together. The modes nearest Γ also stand for the longer waves that the mesh misses, so their shares, and those of the lowest frequencies, depend on the mesh.", "Tunnelling between branches is in the conductivity, and is left out of the shares of the heat and of the medians.", "An element's sites are numbered in the order in which the structure lists them.", "Wavevectors q are in the reciprocal axes of the conventional cell.", "The remaining notes are on the crystal's structure and ground state.", "The gap in r²SCAN is typically 20 to 30% too narrow, by our tests."], "values": {"conductivity_W_per_m_K": 9.3, "conductivity_by_axis_W_per_m_K": {"a": 8.2, "b": 6.2, "c": 14}, "isotopically_pure_conductivity_W_per_m_K": 9.5, "conductivity_in_100_nm_grains_W_per_m_K": 7.9, "conductivity_by_axis_within_one_100_nm_grain_W_per_m_K": {"a": 6.9, "b": 5.2, "c": 12}, "frequency_below_which_heat_is_carried_in_100_nm_grains_cm-1": {"50%": 174, "90%": 394}, "percent_of_heat_by_the_lowest_three_branches_in_100_nm_grains": 37, "lattice_thermal_diffusivity_mm2_per_s": 2.3, "isochoric_heat_capacity_MJ_per_m3_K": 4.0, "heat_carriers": {"median_free_path_nm": 13, "median_speed_km_per_s": 5.3, "median_lifetime_ps": 2.0, "percent_of_heat_capacity_that_carries_half_the_heat": 1.4}, "heat_carriers_along_the_best_direction": {"median_speed_km_per_s": 4.1, "median_lifetime_ps": 1.6, "percent_of_heat_capacity_that_carries_half_the_heat": 1.8}, "heat_carriers_along_the_worst_direction": {"median_speed_km_per_s": 3.9, "median_lifetime_ps": 2.5, "percent_of_heat_capacity_that_carries_half_the_heat": 0.33}, "frequency_below_which_heat_is_carried_cm-1": {"50%": 155, "90%": 366}, "percent_of_heat_by_frequency_cm-1": {"0 to 50": 5, "50 to 100": 18, "100 to 150": 26, "150 to 200": 16, "200 to 250": 9, "250 to 300": 10, "300 to 350": 4, "350 to 400": 3, "400 to 450": 2, "450 to 500": 2, "over 500": 4}, "percent_of_heat_by_branch": {"1": 18, "2": 13, "3": 10, "4": 7, "5": 5, "6": 7, "7 to 108": 39}, "modes_that_carry_the_most_heat": [{"branch": 1, "at": "q = (1/3, 1/3, 1/13)", "equivalent_wavevectors": 8, "frequency_cm-1": 101, "speed_km_per_s": 5.9, "lifetime_ps": 6.9, "percent_of_heat": 4.1}, {"branch": 6, "at": "q = (1/3, 0, 0)", "equivalent_wavevectors": 2, "frequency_cm-1": 128, "speed_km_per_s": 10, "lifetime_ps": 5.4, "percent_of_heat": 3.8}, {"branch": 3, "at": "q = (0, 0, 1/13)", "equivalent_wavevectors": 2, "frequency_cm-1": 87, "speed_km_per_s": 9.6, "lifetime_ps": 7.1, "percent_of_heat": 2.8}, {"branch": 2, "at": "q = (1/3, 0, 1/13)", "equivalent_wavevectors": 4, "frequency_cm-1": 93, "speed_km_per_s": 6.7, "lifetime_ps": 5.8, "percent_of_heat": 2.6}, {"branch": 4, "at": "q = (0, 1/3, 1/13)", "equivalent_wavevectors": 4, "frequency_cm-1": 112, "speed_km_per_s": 8.5, "lifetime_ps": 4.0, "percent_of_heat": 2.4}, {"branch": 1, "at": "q = (0, 0, 1/13)", "equivalent_wavevectors": 2, "frequency_cm-1": 36, "speed_km_per_s": 4.3, "lifetime_ps": 27, "percent_of_heat": 2.2}, {"branch": 1, "at": "q = (0, 1/3, 0)", "equivalent_wavevectors": 2, "frequency_cm-1": 36, "speed_km_per_s": 3.9, "lifetime_ps": 29, "percent_of_heat": 2.1}, {"branch": 3, "at": "q = (1/3, 1/3, 0)", "equivalent_wavevectors": 4, "frequency_cm-1": 97, "speed_km_per_s": 6.1, "lifetime_ps": 4.4, "percent_of_heat": 1.7}], "heat_capacity_weighted_anharmonic_linewidth_percent_of_frequency": 2.4, "cubic_forces_at_classical_thermal_displacements_percent_of_harmonic": 17, "four_phonon_percent_of_heat_carrying_phonons_scattering": 10, "tunnelling_percent_of_conductivity": 16}, "structure": {"cell": {"a": 9.192, "b": 12.071, "c": 2.899}, "sites": [["Mg", "2a", 0, 0, 0], ["Mg", "2d", 0, 0.5, 0.5], ["Mg", "4g", 0.0014, 0.2794, 0], ["Al", "4h", 0.2392, 0.8857, 0.5], ["B", "4h", 0.2316, 0.14, 0.5], ["O", "4g", 0.1149, 0.8573, 0], ["O", "4g", 0.1261, 0.4232, 0], ["O", "4h", 0.12, 0.6418, 0.5], ["O", "4h", 0.1545, 0.0412, 0.5], ["O", "4h", 0.1574, 0.24, 0.5]], "relaxed_in": "r²SCAN", "starting_structure": "a guess, made by putting other elements into another crystal's structure, and relaxing or resizing it with learned potentials"}, "ground_state": {"method": "r²SCAN", "program": "dft", "energy_above_hull_meV_per_atom": 3, "magnetic_order": "none"}, "notes_on_the_results": {"notes": ["The conductivity would be 11% higher without four-phonon scattering, and 1% lower in the relaxation-time approximation.", "Our own correction for the longest sound waves, which phono3py's mesh samples poorly, gives 12% of the conductivity.", "The grains' walls are taken to scatter every phonon. The conductivity in grains includes 1.5 W/(m K) of tunnelling, which was calculated again with the walls' scattering added to the modes' widths. The values by axis within one grain include tunnelling.", "Tunnelling isn't calculated again for the mean values without four-phonon scattering and with one isotope of each element, but is held at 1.5 W/(m K).", "By the fitted force constants, the lowest optical mode at Γ is 90 cm⁻¹, moving the atoms mostly along c, with 48% of its kinetic energy on O (13% on O2 and 10% on O4), 36% on Mg (14% on Mg3 and 13% on Mg2) and 15% on Al; and the lowest mode of the waves that double the cell, at q = (0, 1/2, 0), is 54 cm⁻¹, moving the atoms mostly along c, with 48% of its kinetic energy on O (10% on O2), 30% on Mg (15% on Mg3) and 17% on Al. A mode can be low because its atoms are heavy, so these shares needn't show which atom is held most loosely.", "A separate calculation of its harmonic spectrum, by frozen waves, found no imaginary mode at its own wavevectors."]}, "run_times": {"this_property": ["Drawing of randomly displaced supercells: 2 s on 4 vCPUs (AMD EPYC).", "r²SCAN single point, 44 runs: from 5 s (108 atoms, 4 k-points) to 59 s (180 atoms, 2×2×2 k-mesh) on 16 vCPUs, summing to 15 min.", "r²SCAN DFPT permittivity and Born charges with their ground state (36 atoms, 32 k-points, further k-points of its own for the field's response): 28 s on 16 vCPUs (Intel Xeon).", "phono3py and FourPhonon, phonon Boltzmann transport with three-phonon scattering and randomly sampled four-phonon processes, after a fit of force constants to given forces (36 atoms, 117 three-phonon q-points): 7.3 min on 16 vCPUs (AMD EPYC).", "Together these used 6.0 vCPU-hours."]}}